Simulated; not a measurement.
{"material": "amorphous Si₆₂Mg₃₁Ti₇ oxide", "family": "silicate, aluminate and oxynitride glasses", "design": {"Al": 0, "Mg": 31, "Sr": 0, "La": 0, "Y": 0, "Sc": 0, "Ta": 0, "Ti": 7, "nitrogen": 0}, "nominal_atomic_percent": {"Si": 23.05, "Mg": 11.52, "Ti": 2.6, "O": 62.83}, "method": "One small cell of this glass, which a learned potential quenched from the melt. r²SCAN in the DFT code relaxed the atoms without spin, in a cell whose volume the potential had set, and HSE06 was run on the result. A gap lies between a cell's highest filled and lowest empty levels at Γ, so tail and defect states count. The formation energy is from the elements' crystals and O₂ and N₂ molecules, with no correction. The quench is many orders of magnitude faster than any real melt's, and the glass has no hydrogen or pores, so a deposited film may be denser or lighter. This composition may crystallise or unmix when it is really melted.", "check_against_measurements": "None of these values has been checked against measurements.", "atoms_in_the_cell": {"Mg": 9, "O": 49, "Si": 18, "Ti": 2}, "shows_crystalline_order": false, "formation_energy_ev_per_atom": -2.914, "r2scan_gap_ev": 3.105, "hse06_gap_ev": 4.422, "relaxation": {"converged": true, "steps": 11, "energy_change_ev": -0.112, "largest_force_left_ev_per_angstrom": 0.051}, "structure_from_the_learned_potential": {"cubic_cell_side_angstrom": 10.227, "positions_angstrom": {"Mg": [[5.257, 4.355, 3.889], [6.61, 6.02, 5.998], [1.59, 7.754, 0.11], [1.469, 3.672, 8.28], [3.286, 7.5, 2.442], [6.51, 2.479, 5.909], [9.119, 6.246, 8.906], [1.95, 3.558, 5.437], [6.392, 8.492, 3.773]], "O": [[0.258, 7.554, 5.54], [9.652, 6.155, 3.548], [1.642, 3.665, 2.199], [8.388, 1.291, 2.435], [6.278, 6.938, 10.185], [5.393, 4.355, 6.056], [2.961, 7.438, 9.068], [2.587, 8.067, 4.446], [7.108, 5.349, 4.287], [4.827, 5.455, 8.398], [0.391, 0.124, 8.36], [8.186, 9.18, 7.849], [9.999, 4.549, 8.205], [3.881, 2.519, 1.499], [6.543, 7.973, 5.643], [8.107, 5.811, 7.184], [0.436, 0.674, 1.326], [5.661, 0.575, 7.118], [4.799, 0.91, 9.712], [2.825, 4.341, 6.988], [9.166, 2.635, 0.346], [3.398, 3.232, 4.082], [1.242, 2.21, 6.84], [7.516, 7.045, 2.4], [1.432, 9.872, 6.035], [1.847, 5.641, 4.829], [9.969, 7.993, 9.443], [0.042, 5.085, 0.646], [4.672, 2.752, 7.905], [7.894, 4.938, 9.919], [8.287, 4.396, 2.179], [0.56, 9.45, 3.587], [8.081, 3.112, 6.757], [3.653, 6.875, 6.548], [8.649, 0.072, 10.15], [6.412, 2.624, 3.935], [5.985, 1.079, 1.771], [5.371, 8.096, 8.043], [9.991, 4.683, 5.651], [5.924, 3.198, 0.063], [6.778, 0.063, 4.145], [4.287, 6.172, 4.028], [5.168, 8.05, 2.252], [2.183, 6.249, 1.396], [5.55, 5.37, 1.658], [3.02, 0.6, 7.842], [2.325, 4.125, 9.902], [2.188, 8.962, 1.6], [2.287, 1.111, 3.022]], "Si": [[8.963, 4.414, 6.961], [9.378, 9.446, 8.951], [8.147, 5.685, 3.144], [5.143, 1.926, 0.713], [4.503, 1.147, 8.145], [1.41, 10.143, 2.347], [0.252, 6.04, 4.911], [8.928, 4.174, 0.711], [9.16, 1.152, 1.029], [3.172, 6.622, 5.05], [4.122, 7.062, 8.115], [1.662, 4.777, 0.962], [6.885, 1.286, 3.126], [6.083, 6.948, 1.548], [1.479, 0.682, 7.275], [4.371, 4.215, 7.305], [2.813, 2.626, 2.703], [1.156, 8.786, 4.916]], "Ti": [[6.532, 9.073, 7.065], [6.011, 5.01, 10.082]]}}, "structure_relaxed_by_dft": {"cubic_cell_side_angstrom": 10.227, "positions_angstrom": {"Mg": [[5.248, 4.37, 3.833], [6.603, 6.044, 5.979], [1.631, 7.764, 0.134], [1.447, 3.686, 8.308], [3.314, 7.508, 2.469], [6.513, 2.574, 5.884], [9.118, 6.294, 8.919], [1.936, 3.531, 5.46], [6.478, 8.543, 3.751]], "O": [[0.257, 7.553, 5.561], [9.659, 6.165, 3.559], [1.632, 3.685, 2.212], [8.379, 1.352, 2.4], [6.258, 6.914, 10.195], [5.389, 4.406, 6.016], [2.948, 7.386, 9.038], [2.572, 8.046, 4.465], [7.112, 5.379, 4.265], [4.823, 5.394, 8.404], [0.389, 0.123, 8.361], [8.211, 9.114, 7.864], [9.992, 4.596, 8.222], [3.841, 2.496, 1.529], [6.543, 7.998, 5.627], [8.058, 5.838, 7.229], [0.426, 0.635, 1.309], [5.632, 0.434, 7.136], [4.745, 0.941, 9.696], [2.832, 4.291, 7.009], [9.259, 2.661, 0.337], [3.374, 3.233, 4.098], [1.202, 2.221, 6.86], [7.55, 7.046, 2.365], [1.411, 9.898, 6.012], [1.825, 5.617, 4.858], [9.991, 8.021, 9.493], [0.069, 5.139, 0.641], [4.774, 2.69, 7.742], [7.917, 4.926, 9.937], [8.334, 4.383, 2.187], [0.543, 9.423, 3.582], [8.059, 3.151, 6.79], [3.694, 6.809, 6.527], [8.628, 0.116, 10.126], [6.383, 2.652, 3.905], [5.976, 1.075, 1.752], [5.392, 7.992, 8.042], [9.935, 4.712, 5.683], [5.836, 3.225, 0.085], [6.825, 0.107, 4.115], [4.224, 6.148, 3.971], [5.208, 8.042, 2.281], [2.239, 6.255, 1.399], [5.597, 5.342, 1.676], [3.003, 0.607, 7.823], [2.324, 4.129, 9.914], [2.231, 8.989, 1.619], [2.221, 1.131, 3.064]], "Si": [[8.922, 4.449, 7.01], [9.378, 9.45, 8.965], [8.164, 5.688, 3.128], [5.097, 1.914, 0.719], [4.503, 1.118, 8.112], [1.397, 10.14, 2.363], [0.237, 6.039, 4.94], [8.987, 4.193, 0.721], [9.168, 1.178, 1.012], [3.154, 6.592, 5.035], [4.114, 6.988, 8.104], [1.686, 4.793, 0.974], [6.88, 1.33, 3.101], [6.095, 6.932, 1.564], [1.458, 0.691, 7.268], [4.386, 4.191, 7.263], [2.778, 2.629, 2.728], [1.144, 8.779, 4.925]], "Ti": [[6.537, 9.004, 7.102], [6.055, 5.005, 10.068]]}}, "run_times": ["a learned potential's quench at 7 K/ps in LAMMPS, 4 melts to a run, 4 runs (398 to 401 atoms): 3,103 to 3,426 s each on 4 vCPUs (AMD EPYC).", "a learned potential's quench of 6 small cells in LAMMPS (78 atoms): 155 s on 4 vCPUs (AMD EPYC).", "r²SCAN relaxation, 6 runs (78 atoms): 21 to 88 s each on 16 vCPUs (AMD EPYC, Intel Xeon).", "r²SCAN single point, 6 runs (78 atoms): 5 to 12 s each on 16 vCPUs (AMD EPYC, Intel Xeon).", "HSE06 single point, 6 runs (78 atoms): 14 to 20 s each on 16 vCPUs (AMD EPYC, Intel Xeon)."]}